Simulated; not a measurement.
{"material": "Pm-3m ScAl₃(100) on P4₂/mnm GeO₂(100)", "family": "metals on semiconductors and insulators", "design": {"substrate": "GeO2", "film": "ScAl3", "fit": 1}, "method": "One abrupt interface between two stoichiometric slabs in vacuum, at 0 K, with the film strained to the substrate. Indices are on the axes of each space group's standard setting. Each crystal was relaxed beforehand in r²SCAN+rVV10 in VASP. The learned potential PET-MAD ranked its faces and endings, and with D3 chose the arrangement, and but for magnetic metals and some other magnets set the film's thinning and inner displacements and each slab's far face, which DFT holds as they are. r²SCAN+rVV10 in our DFT code (PAW, 480 eV, dipole correction) relaxed up to 6 Å on each side of the interface, and the same atoms of each slab alone, for up to three pairs of endings. The values are those of the pair with the highest work of separation less the cost of its two cuts, which is the potential's less what the bare slabs gain in DFT. Band edges are those of the unstrained bulk crystals in HSE06, plus any spin–orbit shift from r²SCAN in VASP, lined up by the atoms' potentials in each slab's middle, and followed to the interface along any field there.", "check_against_measurements": {"summary": "The barriers were compared with published measurements on 249 pairs, whatever face was measured and with a pair's two barriers related by its measured gap, and were 0.45 eV off for electrons and 0.53 for holes (root mean square), with the largest misses on wide gaps. Their differences between two substrates under one metal beat predicting none, though for electrons only narrowly without the gaps of over 5 eV, but those between two metals on one substrate didn't: they were 0.44 eV off against 0.38, though 70% of those measured at 0.2 eV or more had the right sign. The works were compared with those of 62 pairs, mostly from liquid drops on ceramics or glass and then raised by 28% (the median by which the solid metals' calculated surface energies exceed their liquids' measured surface tensions), and were 0.76 J/m² too high on average, most of all on nitrides, SiC and diamond, and their differences were worse than predicting none (1.04 against 0.54 J/m²). The dipole is unchecked. Where two metals' barriers were calculated to differ by 0.65 eV or more, the measured difference was typically a third of that, so a ranking of metals is the calculation's, and may not hold in real contacts. The 25 electron barriers that were calculated at 0.6 eV or less, with 1.5 eV or more for holes, were 0.5 eV too low on average. About a fifth of the library was added after this comparison: most of its magnets, ordered alloys and semimetals, every crystal of over 24 atoms, and those with Pr, Nd or a noble gas. Eleven electron barriers with those metals, seven of them Cr's, were then 0.77 eV off, or 0.43 without Cr on BN, which was 2.2 eV too low. Three more were stopped unfinished.", "properties": {"electron barrier": {"bar": "missed, with an error in a change of substrate of 0.63 eV, against a bar of 0.40 and 1.31 for predicting no change", "least_change_taken_as_resolved": "0.65 eV"}, "hole barrier": {"bar": "missed, with an error in a change of substrate of 0.80 eV, against a bar of 0.40 and 1.71 for predicting no change", "least_change_taken_as_resolved": "0.8 eV"}}, "failed": {"a barrier's change between two metals on one substrate": "an error of 0.44 eV, against a bar of 0.40 and 0.38 for predicting no change", "work of separation": "an error in a change of 1.04 J/m², against a bar of 0.45 and 0.54 for predicting no change"}}, "known_limit": "Against measurements of liquid metals on crystals with a gap, this method's works of separation did worse than predicting no change. They are those of ideal, clean faces, and can be many times the measured ones, above all on diamond, SiC and nitrides.", "warnings": ["Nothing tests how far the two crystals would react in time, or whether this interface could be grown. Other faces, endings or oxygen contents can give very different values."], "caution": "Some of these results are doubtful; see the notes after them.", "substrate": {"formula": "GeO2", "space_group": "P4_2/mnm", "lattice_lengths_A": [4.4, 4.4, 2.875], "face": "(100)", "cells_in_the_ending": 1, "outer_planes_before_relaxing": "O, Ge at 0.9 Å, O at 1.7 Å, O at 2.2 Å", "on_the_relaxed_bare_face": "each element's outermost atom lies at a depth of 0.0 Å for O and 1.0 Å for Ge", "hse06_gap_eV": 3.75, "r2scan_rvv10_gap_without_spin_orbit_coupling_eV": 2.51, "spin_orbit_coupling_included": true, "bare_ionisation_energy_eV": 9.57, "bare_electron_affinity_eV": 5.82}, "film": {"formula": "ScAl3", "space_group": "Pm-3m", "lattice_lengths_A": [4.079, 4.079, 4.079], "face": "(100)", "cells_in_the_ending": 1, "outer_planes_before_relaxing": "ScAl, Al₂ at 2.0 Å", "on_the_relaxed_bare_face": "each element's outermost atom lies at a depth of 0.0 Å for Sc and 0.1 Å for Al", "note": "The lattice lengths are the unstrained crystal's, and the bare levels the strained film's.", "bare_work_function_eV": 3.79}, "fit": "3 cells of ScAl₃(100) on 4 of GeO₂(100), with [011] along [001], in 50.6 Å² and 132 atoms; the film is strained by +1.7% and −0.3% in the plane and −0.3% along its normal", "values": {"electron_barrier_eV": -0.24, "hole_barrier_eV": 3.99, "work_of_separation_J_per_m2": 3.52, "shortest_distance_across_A": 1.77, "interface_dipole_eV": -1.79}, "standard_errors": {"work_of_separation_J_per_m2": 0.17, "electron_barrier_eV": 0.24, "hole_barrier_eV": 0.24, "interface_dipole_eV": 0.41, "shortest_distance_across_A": 0.01}, "definitions": {"electron_barrier_eV": "The substrate's conduction edge less the Fermi level.", "hole_barrier_eV": "The Fermi level less the substrate's valence edge.", "work_of_separation_J_per_m2": "The energy to part the interface into two relaxed slabs, with the film still strained.", "shortest_distance_across_A": "The shortest distance between an atom of the substrate and one of the film.", "interface_dipole_eV": "How far joining raises the film's levels against the substrate's, from where a common vacuum level puts them.", "standard_errors": "Rough allowances for tied endings, a field in a slab, charge in r²SCAN's bands or a semimetal's gap on the k-mesh. They aren't statistical, and leave out the method's own error."}, "search": ["the learned potential PET-MAD, with D3's dispersion, relaxed 32 placings of 2 pairs of endings, and has a work of separation of 3.59 J/m² for this one", "GeO₂ ends, before relaxing and in one cell of its face, in O, Ge at 0.9 Å, O at 1.7 Å, O at 2.2 Å", "ScAl₃ ends, before relaxing and in one cell of its face, in ScAl, Al₂ at 2.0 Å"], "other_endings": ["in the same DFT with ScAl₃ ending in Al₂, ScAl at 2.0 Å, which ranks 0.38 J/m² behind: electron barrier −0.24 eV, hole barrier 3.99 eV, dipole −1.11 eV and work of separation 3.17 J/m², with a bare work function of 4.47 eV for ScAl₃ and Al–O nearest across (its joined cell's furthest atom, of O, moved 2.46 Å; less sure, for charge in r²SCAN's own bands, a negative barrier, a rearranged joined cell and the start of a reaction or of mixing)", "another pair of endings ties with the first, in this ranking or in the potential's alone, so its values could have come first"], "bonding": "shortest distance across 1.77 Å (Al–O, the film's atom first); contacts within 1.17 times their covalent radii and 0.7 Å of both atoms' shortest: Al–O 9.9 per nm² at 1.77–1.92 Å, Sc–O 13.8 per nm² at 1.98–2.14 Å", "structure": {"cell_A": [[-5.751, 0.0, 0.0], [-2.875, -8.799, 0.0], [0.0, 0.0, 44.8]], "symbols": "O Ge O O Ge O O Ge O O Ge O O Ge O O Ge O O Ge O O Ge O O Ge O O Ge O O Ge O O Ge O O Ge O O Ge O O Ge O O Ge O O Ge O O Ge O O Ge O O Ge O O Ge O O Ge O O Ge O O Ge O O Ge O O Ge O O Ge O O Ge O O Ge O O Ge O O Ge O O Ge O Al Al Sc Al Al Al Sc Al Al Al Sc Al Al Al Sc Al Al Al Sc Al Al Al Sc Al Al Al Sc Al Al Al Sc Al Al Al Sc Al", "substrate_atoms": 96, "positions_from_the_learned_potential_A": [[-5.75, -2.8, 7.29], [-4.31, -2.27, 8.26], [-5.75, -1.2, 9.03], [-4.31, -3.48, 9.65], [-5.75, -4.4, 10.46], [-4.31, -0.85, 11.31], [-5.75, -3.05, 11.81], [-4.31, -2.2, 12.66], [-5.75, -1.34, 13.52], [-4.31, -3.54, 14.01], [-5.75, -4.4, 14.86], [-4.31, -0.86, 15.72], [-5.75, -3.06, 16.21], [-4.31, -2.2, 17.06], [-5.75, -1.34, 17.92], [-4.31, -3.54, 18.41], [-5.75, -4.4, 19.26], [-4.31, -0.85, 20.15], [-5.75, -3.08, 20.67], [-4.32, -2.2, 21.47], [-5.75, -1.33, 22.35], [-4.31, -3.46, 22.94], [-5.73, -4.45, 23.72], [-4.79, -3.01, 26.23], [-2.88, -2.8, 7.29], [-1.44, -2.27, 8.26], [-2.88, -1.2, 9.03], [-1.44, -3.48, 9.65], [-2.88, -4.4, 10.46], [-1.44, -0.85, 11.31], [-2.88, -3.05, 11.81], [-1.44, -2.2, 12.66], [-2.88, -1.34, 13.52], [-1.44, -3.54, 14.01], [-2.88, -4.4, 14.86], [-1.44, -0.86, 15.72], [-2.88, -3.06, 16.21], [-1.44, -2.2, 17.06], [-2.88, -1.34, 17.92], [-1.44, -3.54, 18.41], [-2.88, -4.4, 19.26], [-1.44, -0.85, 20.15], [-2.87, -3.07, 20.68], [-1.43, -2.19, 21.47], [-2.87, -1.32, 22.36], [-1.43, -3.46, 23.0], [-2.89, -4.41, 23.73], [-2.41, -1.56, 26.25], [-5.75, -7.2, 7.29], [-4.31, -6.67, 8.26], [-5.75, -5.6, 9.03], [-4.31, -7.88, 9.65], [-5.75, -8.8, 10.46], [-4.31, -5.25, 11.31], [-5.75, -7.45, 11.81], [-4.31, -6.6, 12.66], [-5.75, -5.74, 13.52], [-4.31, -7.94, 14.01], [-2.88, 0.0, 14.86], [-4.31, -5.26, 15.72], [-5.75, -7.46, 16.21], [-4.31, -6.6, 17.06], [-5.75, -5.74, 17.92], [-4.31, -7.94, 18.41], [-2.88, 0.0, 19.26], [-4.31, -5.24, 20.14], [-5.75, -7.46, 20.64], [-4.31, -6.57, 21.44], [-5.75, -5.72, 22.31], [-4.29, -7.85, 22.86], [-5.76, -8.72, 23.59], [-4.03, -7.0, 26.16], [-2.88, -7.2, 7.29], [-7.19, -6.67, 8.26], [-2.88, -5.6, 9.03], [-7.19, -7.88, 9.65], [-2.88, -8.8, 10.46], [-7.19, -5.25, 11.31], [-2.88, -7.45, 11.81], [-7.19, -6.6, 12.66], [-2.88, -5.74, 13.52], [-7.19, -7.94, 14.01], [0.0, 0.0, 14.86], [-7.19, -5.26, 15.72], [-2.88, -7.46, 16.21], [-7.19, -6.6, 17.06], [-2.88, -5.74, 17.92], [-7.19, -7.94, 18.41], [0.0, 0.0, 19.26], [-7.19, -5.24, 20.14], [-2.88, -7.45, 20.62], [-7.19, -6.57, 21.43], [-2.87, -5.7, 22.32], [-7.22, -7.85, 22.87], [-5.75, -0.01, 23.71], [-7.01, -7.07, 26.3], [-5.38, -3.73, 37.51], [-5.38, -6.66, 37.5], [-3.95, -5.2, 35.42], [-6.82, -5.2, 35.48], [-5.38, -3.73, 33.4], [-5.38, -6.66, 33.4], [-3.94, -5.18, 31.43], [-6.81, -5.21, 31.32], [-5.36, -3.84, 29.34], [-5.38, -6.67, 29.34], [-4.18, -4.93, 26.62], [-6.91, -5.52, 27.39], [-2.5, -6.66, 37.51], [-5.38, -0.8, 37.5], [-6.82, -8.13, 35.42], [-3.94, -8.13, 35.48], [-2.5, -6.67, 33.4], [-5.38, -0.8, 33.4], [-6.84, -8.16, 31.43], [-3.95, -8.12, 31.36], [-2.54, -6.62, 29.43], [-5.33, -0.71, 29.14], [-5.48, -8.33, 26.32], [-2.7, -7.79, 27.07], [-2.5, -0.8, 37.51], [-2.51, -3.73, 37.5], [-1.07, -2.27, 35.42], [-3.94, -2.27, 35.48], [-2.5, -0.8, 33.4], [-2.51, -3.73, 33.4], [-1.04, -2.25, 31.32], [-3.92, -2.26, 31.3], [-2.49, -0.67, 29.32], [-2.55, -3.76, 29.2], [-0.84, -2.54, 27.06], [-3.74, -2.1, 27.36]], "relaxed_positions_A": [[-5.75, -2.8, 7.29], [-4.31, -2.27, 8.26], [-5.75, -1.2, 9.03], [-4.31, -3.48, 9.65], [-5.75, -4.4, 10.46], [-4.31, -0.85, 11.31], [-5.75, -3.05, 11.81], [-4.31, -2.2, 12.66], [-5.75, -1.34, 13.52], [-4.31, -3.54, 14.01], [-5.75, -4.4, 14.86], [-4.31, -0.86, 15.72], [-5.75, -3.06, 16.21], [-4.31, -2.2, 17.06], [-5.75, -1.34, 17.92], [-4.31, -3.54, 18.41], [-5.75, -4.4, 19.26], [-4.31, -0.87, 20.12], [-5.76, -3.08, 20.65], [-4.32, -2.2, 21.48], [-5.76, -1.32, 22.31], [-4.32, -3.45, 22.92], [-5.74, -4.44, 23.73], [-4.7, -3.08, 26.2], [-2.88, -2.8, 7.29], [-1.44, -2.27, 8.26], [-2.88, -1.2, 9.03], [-1.44, -3.48, 9.65], [-2.88, -4.4, 10.46], [-1.44, -0.85, 11.31], [-2.88, -3.05, 11.81], [-1.44, -2.2, 12.66], [-2.88, -1.34, 13.52], [-1.44, -3.54, 14.01], [-2.88, -4.4, 14.86], [-1.44, -0.86, 15.72], [-2.88, -3.06, 16.21], [-1.44, -2.2, 17.06], [-2.88, -1.34, 17.92], [-1.44, -3.54, 18.41], [-2.88, -4.4, 19.26], [-1.44, -0.86, 20.12], [-2.87, -3.08, 20.65], [-1.44, -2.2, 21.48], [-2.88, -1.31, 22.33], [-1.44, -3.46, 22.96], [-2.9, -4.4, 23.74], [-2.32, -1.54, 26.24], [-5.75, -7.2, 7.29], [-4.31, -6.67, 8.26], [-5.75, -5.6, 9.03], [-4.31, -7.88, 9.65], [-5.75, -8.8, 10.46], [-4.31, -5.25, 11.31], [-5.75, -7.45, 11.81], [-4.31, -6.6, 12.66], [-5.75, -5.74, 13.52], [-4.31, -7.94, 14.01], [-2.88, 0.0, 14.86], [-4.31, -5.26, 15.72], [-5.75, -7.46, 16.21], [-4.31, -6.6, 17.06], [-5.75, -5.74, 17.92], [-4.31, -7.94, 18.41], [-2.88, 0.0, 19.26], [-4.31, -5.26, 20.11], [-5.75, -7.47, 20.62], [-4.31, -6.58, 21.45], [-5.75, -5.71, 22.28], [-4.3, -7.86, 22.85], [-5.76, -8.73, 23.64], [-4.0, -7.0, 26.05], [-2.88, -7.2, 7.29], [-7.19, -6.67, 8.26], [-2.88, -5.6, 9.03], [-7.19, -7.88, 9.65], [-2.88, -8.8, 10.46], [-7.19, -5.25, 11.31], [-2.88, -7.45, 11.81], [-7.19, -6.6, 12.66], [-2.88, -5.74, 13.52], [-7.19, -7.94, 14.01], [0.0, 0.0, 14.86], [-7.19, -5.26, 15.72], [-2.88, -7.46, 16.21], [-7.19, -6.6, 17.06], [-2.88, -5.74, 17.92], [-7.19, -7.94, 18.41], [0.0, 0.0, 19.26], [-7.19, -5.26, 20.11], [-2.88, -7.46, 20.61], [-7.19, -6.58, 21.44], [-2.88, -5.7, 22.3], [-7.21, -7.86, 22.86], [-5.75, 0.01, 23.71], [-6.96, -7.1, 26.18], [-5.39, -3.66, 37.47], [-5.39, -6.59, 37.46], [-3.96, -5.13, 35.38], [-6.83, -5.13, 35.44], [-5.39, -3.66, 33.36], [-5.39, -6.59, 33.36], [-3.95, -5.12, 31.36], [-6.82, -5.14, 31.3], [-5.37, -3.78, 29.32], [-5.4, -6.65, 29.26], [-4.13, -5.02, 26.84], [-6.89, -5.53, 27.28], [-2.52, -6.59, 37.47], [-5.39, -0.73, 37.46], [-6.83, -8.06, 35.38], [-3.96, -8.06, 35.44], [-2.52, -6.59, 33.36], [-5.39, -0.72, 33.36], [-6.86, -8.08, 31.36], [-3.98, -8.04, 31.32], [-2.54, -6.54, 29.34], [-5.31, -0.66, 29.05], [-5.41, -8.3, 26.52], [-2.67, -7.68, 27.0], [-2.52, -0.72, 37.47], [-2.52, -3.66, 37.46], [-1.08, -2.19, 35.38], [-3.96, -2.19, 35.44], [-2.52, -0.73, 33.36], [-2.52, -3.66, 33.36], [-1.05, -2.17, 31.28], [-3.92, -2.2, 31.25], [-2.49, -0.65, 29.32], [-2.51, -3.7, 29.22], [-0.76, -2.6, 27.0], [-3.63, -2.17, 27.29]], "largest_force_eV_per_A": 0.021}, "notes_on_the_results": {"warnings": ["The Fermi level has reached r²SCAN's own conduction band, whose carriers hold it back, so the barriers are less sure. The edges are read just behind the relaxed atoms.", "A negative barrier's size isn't reliable, since the edges were corrected after the charge had settled, and the k-mesh misses the band's extremum. It means that there is little or no barrier, and that the other is about the gap.", "The joined cell has rearranged, moving an atom of O in GeO₂ by 2.8 Å and an atom of Sc in ScAl₃ by 1.6 Å, and another search could end elsewhere.", "The crystals have begun to react or mix, and the values include that. These atoms have lost at least half of their shortest bonds to their own crystal, and are bonded to the other: 4 O of GeO₂ (from Ge to Al)."]}, "run_times": ["structure search with the learned potential PET-MAD and D3 (132 atoms): 461 s on 16 vCPUs (AMD EPYC).", "r²SCAN+rVV10 potentials and edges of a bulk crystal in our DFT code (6 atoms): 4 s on 16 vCPUs (AMD EPYC).", "HSE06 band edges of a bulk crystal in our DFT code (6 atoms): 5 s on 16 vCPUs (AMD EPYC).", "r²SCAN+rVV10 relaxation of a slab in our DFT code, 5 runs (36 to 132 atoms): 30 to 711 s each on 16 vCPUs (AMD EPYC).", "r²SCAN+rVV10 single point of a slab in our DFT code, 5 runs (36 to 132 atoms): 15 to 200 s each on 16 vCPUs (AMD EPYC)."]}